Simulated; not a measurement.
{"material": "Pa-3 SrN₂O₆(111) on P-6m2 InSe(0001)", "family": "junctions of semiconductors and insulators", "design": {"substrate": "InSe P-6m2", "film": "SrN2O6", "fit": 1}, "method": "One abrupt interface between two stoichiometric slabs in vacuum, at 0 K, with the film strained to the substrate. Indices are on the axes of each space group's standard setting. Each crystal was relaxed beforehand in r²SCAN+rVV10 in VASP. The learned potential PET-MAD ranked its faces and endings, and with D3 chose the arrangement, and but for magnetic metals and some other magnets set the film's thinning and inner displacements and each slab's far face, which DFT holds as they are. r²SCAN+rVV10 in our DFT code (PAW, 480 eV, dipole correction) relaxed up to 6 Å on each side of the interface, and the same atoms of each slab alone, for up to three pairs of endings. The values are those of the pair with the highest work of separation less the cost of its two cuts, which is the potential's less what the bare slabs gain in DFT. Band edges are those of the unstrained bulk crystals in HSE06, plus any spin–orbit shift from r²SCAN in VASP, lined up by the atoms' potentials in each slab's middle, and followed to the interface along any field there.", "check_against_measurements": {"summary": "The valence offsets were compared with published measurements on 103 pairs, whatever face was measured, and the conduction offsets on 40, many of them derived from measured gaps. They were 0.91 and 0.93 eV off (root mean square). Half of the valence offsets were within 0.38 eV, but 19 missed by over 1 eV, and the worst by 3.9 eV. Sorted afterwards, those with a face that is said to be made neutral by a partly filled plane, or with a warning of a field, did no better than predicting no change, and those with a gap of over 6 eV were about 1.2 eV off. The work and the dipole are unchecked. About a fifth of the library was added after this comparison: most of its magnets, ordered alloys and semimetals, every crystal of over 24 atoms, and those with Pr, Nd or a noble gas.", "properties": {"valence offset": {"bar": "missed, with a mean error in a change of 0.92 eV, against a bar of 0.35 and 1.76 for predicting no change", "least_change_taken_as_resolved": "0.95 eV"}, "conduction offset": {"bar": "missed, with a mean error in a change of 0.70 eV, against a bar of 0.35 and 1.42 for predicting no change", "least_change_taken_as_resolved": "0.95 eV"}}}, "warnings": ["Only those faces of SrN₂O₆ that have small cells were tried, so it may have one of lower energy.", "Nothing tests how far the two crystals would react in time, or whether this interface could be grown. Other faces, endings or oxygen contents can give very different values."], "caution": "Some of these results are doubtful; see the notes after them.", "substrate": {"formula": "InSe", "space_group": "P-6m2", "lattice_lengths_A": [4.026, 4.026, 16.891], "face": "(0001)", "cells_in_the_ending": 1, "outer_planes_before_relaxing": "Se, In at 1.3 Å", "on_the_relaxed_bare_face": "each element's outermost atom lies at a depth of 0.0 Å for Se and 1.3 Å for In", "hse06_gap_eV": 1.1, "r2scan_rvv10_gap_without_spin_orbit_coupling_eV": 0.79, "spin_orbit_coupling_included": true, "bare_ionisation_energy_eV": 5.66, "bare_electron_affinity_eV": 4.56}, "film": {"formula": "SrN2O6", "space_group": "Pa-3", "lattice_lengths_A": [7.684, 7.684, 7.684], "face": "(111)", "cells_in_the_ending": 1, "outer_planes_before_relaxing": "O₆, N₃ at 0.6 Å, NO₆ at 1.9 Å, Sr₄NO₃ at 2.2 Å", "on_the_relaxed_bare_face": "each element's outermost atom lies at a depth of 0.0 Å for O, 0.6 Å for N and 2.0 Å for Sr", "note": "The lattice lengths are the unstrained crystal's, and the bare levels the strained film's.", "hse06_gap_eV": 5.78, "r2scan_rvv10_gap_without_spin_orbit_coupling_eV": 4.31, "spin_orbit_coupling_included": true, "bare_ionisation_energy_eV": 9.88, "bare_electron_affinity_eV": 4.09}, "fit": "1 cell of SrN₂O₆(111) on 7 of InSe(0001), with [01-1] along [5-4-10], in 98.3 Å² and 292 atoms; the film is strained by −2.0% and −2.0% in the plane and +1.9% along its normal", "values": {"valence_offset_eV": -4.22, "conduction_offset_eV": 0.46, "work_of_separation_J_per_m2": 0.17, "shortest_distance_across_A": 3.21, "interface_dipole_eV": -0.01, "alignment": "straddling (type I), with the lower conduction edge in InSe and the higher valence edge in InSe"}, "standard_errors": {}, "definitions": {"valence_offset_eV": "The film's valence edge less the substrate's.", "conduction_offset_eV": "The film's conduction edge less the substrate's.", "work_of_separation_J_per_m2": "The energy to part the interface into two relaxed slabs, with the film still strained.", "shortest_distance_across_A": "The shortest distance between an atom of the substrate and one of the film.", "interface_dipole_eV": "How far joining raises the film's levels against the substrate's, from where a common vacuum level puts them."}, "search": ["the learned potential PET-MAD, with D3's dispersion, relaxed 32 placings, and has a work of separation of 0.21 J/m² for this one", "InSe ends, before relaxing and in one cell of its face, in Se, In at 1.3 Å", "SrN₂O₆ ends, before relaxing and in one cell of its face, in O₆, N₃ at 0.6 Å, NO₆ at 1.9 Å, Sr₄NO₃ at 2.2 Å"], "other_endings": [], "bonding": "shortest distance across 3.21 Å (O–Se, the film's atom first); contacts within 1.17 times their covalent radii and 0.7 Å of both atoms' shortest: none", "structure": {"cell_A": [[-2.013, 10.46, 0.0], [-8.052, -6.973, 0.0], [0.0, 0.0, 69.12]], "symbols": "Se In In Se Se In In Se Se In In Se Se In In Se Se In In Se Se In In Se Se In In Se Se In In Se Se In In Se Se In In Se Se In In Se Se In In Se Se In In Se Se In In Se Se In In Se Se In In Se Se In In Se Se In In Se Se In In Se Se In In Se Se In In Se Se In In Se Se In In Se Se In In Se Se In In Se Se In In Se Se In In Se Se In In Se O O O O O O N N N O O O N O O O Sr Sr Sr Sr O O O N O O O N N N O O O O O O O O O O O O N N N O O O N O O O Sr Sr Sr Sr O O O N O O O N N N O O O O O O O O O O O O N N N O O O N O O O Sr Sr Sr Sr O O O N O O O N N N O O O O O O O O O O O O N N N O O O N O O O Sr Sr Sr Sr O O O N O O O N N N O O O O O O O O O O O O N N N O O O N O O O Sr Sr Sr Sr O O O N O O O N N N O O O O O O", "substrate_atoms": 112, "positions_from_the_learned_potential_A": [[-6.03, -3.48, 6.71], [-6.03, -1.16, 7.98], [-6.04, -1.16, 10.77], [-6.04, -3.49, 12.04], [-4.03, -2.32, 15.16], [-6.04, -3.49, 16.43], [-6.04, -3.49, 19.22], [-4.03, -2.32, 20.49], [-6.04, -3.49, 23.61], [-6.04, -1.16, 24.88], [-6.04, -1.16, 27.66], [-6.04, -3.49, 28.93], [-4.03, -2.32, 32.05], [-6.04, -3.49, 33.33], [-6.05, -3.5, 36.13], [-4.05, -2.32, 37.38], [-8.05, 0.01, 6.71], [-8.05, 2.33, 7.98], [-8.05, 2.32, 10.77], [-8.05, -0.0, 12.04], [-6.04, 1.16, 15.16], [-8.05, -0.0, 16.43], [-8.05, -0.0, 19.22], [-6.04, 1.16, 20.49], [-8.05, -0.0, 23.61], [-8.05, 2.32, 24.88], [-8.05, 2.32, 27.66], [-8.05, -0.0, 28.93], [-6.04, 1.16, 32.05], [-8.05, -0.0, 33.33], [-8.07, -0.02, 36.13], [-6.05, 1.17, 37.36], [-4.02, 0.01, 6.71], [-4.02, 2.33, 7.98], [-4.03, 2.32, 10.77], [-4.03, -0.0, 12.04], [-2.01, 1.16, 15.16], [-4.03, -0.0, 16.43], [-4.03, -0.0, 19.22], [-2.01, 1.16, 20.49], [-4.03, -0.0, 23.61], [-4.03, 2.32, 24.88], [-4.03, 2.32, 27.66], [-4.03, -0.0, 28.93], [-2.01, 1.16, 32.05], [-4.03, -0.0, 33.32], [-4.05, -0.01, 36.11], [-2.04, 1.14, 37.36], [-6.03, 3.49, 6.71], [-6.03, 5.82, 7.98], [-6.04, 5.81, 10.77], [-6.04, 3.49, 12.04], [-4.03, 4.65, 15.16], [-6.04, 3.49, 16.43], [-6.04, 3.49, 19.22], [-4.03, 4.65, 20.49], [-6.04, 3.49, 23.61], [-6.04, 5.81, 24.88], [-6.04, 5.81, 27.66], [-6.04, 3.49, 28.93], [-4.03, 4.65, 32.05], [-6.04, 3.49, 33.32], [-6.06, 3.49, 36.12], [-4.03, 4.63, 37.35], [-8.05, -6.97, 6.71], [-8.05, -4.64, 7.98], [-8.05, -4.65, 10.77], [0.0, 0.0, 12.04], [-8.05, 4.65, 15.16], [0.0, 0.0, 16.43], [0.0, 0.0, 19.22], [-8.05, 4.65, 20.49], [0.0, 0.0, 23.61], [-8.05, -4.65, 24.88], [-8.05, -4.65, 27.66], [0.0, 0.0, 28.93], [-8.05, 4.65, 32.05], [-8.05, -6.97, 33.34], [-0.0, 0.0, 36.13], [-8.06, 4.65, 37.39], [-2.01, 3.49, 6.71], [-2.01, 5.82, 7.98], [-2.01, 5.81, 10.77], [-2.01, 3.49, 12.04], [-8.05, -2.32, 15.16], [-2.01, 3.49, 16.43], [-2.01, 3.49, 19.22], [-8.05, -2.32, 20.49], [-2.01, 3.49, 23.61], [-2.01, 5.81, 24.88], [-2.01, 5.81, 27.66], [-2.01, 3.49, 28.93], [-8.05, -2.32, 32.05], [-2.01, 3.49, 33.32], [-2.02, 3.47, 36.11], [-8.06, -2.35, 37.38], [-4.02, 6.98, 6.71], [-2.01, -1.16, 7.98], [-2.01, -1.16, 10.77], [-4.03, 6.97, 12.04], [-2.01, 8.14, 15.16], [-4.03, 6.97, 16.43], [-4.03, 6.97, 19.22], [-2.01, 8.14, 20.49], [-4.03, 6.97, 23.61], [-2.01, -1.16, 24.88], [-2.01, -1.16, 27.66], [-4.03, 6.97, 28.93], [-2.01, 8.14, 32.05], [-4.03, 6.98, 33.33], [-4.06, 6.96, 36.13], [-2.04, 8.13, 37.3], [-1.32, 4.98, 62.32], [-7.89, 3.29, 62.33], [-3.17, -1.57, 62.33], [-5.96, 2.28, 62.4], [-3.26, 0.6, 62.41], [-3.15, 3.81, 62.41], [-6.83, 2.89, 61.79], [-3.34, -0.46, 61.79], [-2.19, 4.27, 61.79], [-3.61, -0.43, 60.54], [-2.07, 4.01, 60.54], [-6.67, 3.12, 60.54], [-2.1, 8.05, 60.5], [-8.91, 1.2, 60.48], [-2.83, 9.05, 60.5], [-2.61, 6.91, 60.49], [-4.11, 2.23, 60.42], [-8.21, -1.31, 60.14], [-9.07, 3.94, 60.14], [-5.13, 7.55, 60.14], [-7.34, -3.88, 60.55], [-5.26, -4.48, 60.51], [-5.78, -2.38, 60.52], [-6.13, -3.58, 60.54], [-4.63, 4.95, 59.89], [-6.21, 0.41, 59.89], [-1.49, 1.33, 59.89], [-1.43, 1.73, 58.71], [-5.01, 4.81, 58.71], [-5.88, 0.16, 58.71], [-2.43, 2.21, 58.15], [-4.92, 3.7, 58.14], [-4.97, 0.8, 58.16], [-6.49, -0.74, 58.07], [-0.34, 1.65, 58.08], [-5.47, 5.79, 58.07], [-7.71, 3.98, 57.89], [-3.81, -1.73, 57.9], [-8.87, -2.49, 57.89], [-3.76, 8.09, 57.84], [-1.31, 6.59, 57.84], [-9.29, 2.5, 57.83], [-2.73, -1.87, 57.27], [-1.25, 5.48, 57.28], [-8.35, 3.11, 57.27], [-1.62, 5.36, 56.09], [-8.06, 2.84, 56.08], [-2.65, -1.48, 56.09], [-6.12, -3.57, 55.86], [-4.88, -3.32, 55.86], [-6.95, -2.64, 55.86], [-6.52, -4.77, 55.86], [-2.1, 8.05, 55.7], [-6.12, 4.56, 55.7], [-5.11, -0.67, 55.7], [-1.09, 2.82, 55.7], [-5.33, 1.98, 55.55], [-3.27, 1.3, 55.54], [-3.71, 3.44, 55.55], [-4.1, 2.24, 55.55], [-0.55, 0.28, 55.32], [-4.19, 6.3, 55.31], [-7.58, 0.14, 55.31], [-7.51, 0.55, 54.12], [-0.94, 0.15, 54.12], [-3.88, 6.03, 54.12], [-8.52, 1.04, 53.57], [-2.87, 9.48, 53.57], [-2.94, 6.66, 53.57], [-4.5, 5.14, 53.49], [-6.43, 0.45, 53.49], [-1.41, 1.12, 53.49], [-3.73, -0.65, 53.39], [-1.79, 4.02, 53.39], [-6.82, 3.35, 53.39], [-7.74, -3.54, 53.31], [-7.36, 5.47, 53.31], [-5.28, -2.18, 53.31], [-8.76, -3.05, 52.76], [-7.27, 4.34, 52.76], [-4.34, -1.55, 52.76], [-7.66, 4.19, 51.57], [-4.03, -1.81, 51.56], [-8.69, -2.64, 51.56], [-4.1, 2.24, 51.33], [-2.87, 2.49, 51.34], [-4.94, 3.18, 51.33], [-4.5, 1.05, 51.34], [-6.12, -3.57, 51.18], [-2.1, -0.09, 51.18], [-3.1, 5.14, 51.18], [-7.12, 1.66, 51.18], [-3.32, 7.79, 51.02], [-9.31, 0.14, 51.02], [-9.75, 2.28, 51.03], [-2.09, 8.05, 51.03], [-6.59, -0.88, 50.79], [-8.22, -5.33, 50.79], [-5.57, 5.95, 50.79], [-5.49, 6.36, 49.6], [-6.98, -1.02, 49.6], [-7.9, -5.6, 49.6], [-4.5, -3.61, 49.05], [-6.9, -2.14, 49.05], [-6.97, -4.96, 49.04], [-0.47, 0.49, 48.97], [-4.41, 6.26, 48.97], [-7.45, -0.04, 48.96], [-1.71, 5.16, 48.87], [-7.83, 2.85, 48.87], [-2.79, -1.3, 48.87], [-5.73, 2.27, 48.79], [-3.33, 0.82, 48.79], [-3.26, 3.63, 48.79], [-6.75, 2.76, 48.24], [-3.25, -0.31, 48.24], [-2.33, 4.26, 48.23], [-3.63, -0.45, 47.05], [-2.02, 4.0, 47.04], [-6.68, 3.17, 47.04], [-2.09, 8.05, 46.81], [-8.91, 1.33, 46.81], [-2.92, 8.99, 46.81], [-2.49, 6.86, 46.81], [-4.11, 2.24, 46.66], [-8.14, -1.25, 46.66], [-9.14, 3.98, 46.66], [-5.11, 7.47, 46.66], [-7.34, -3.83, 46.5], [-5.28, -4.51, 46.5], [-5.72, -2.37, 46.51], [-6.11, -3.57, 46.51], [-4.58, 4.93, 46.27], [-6.2, 0.48, 46.27], [-1.54, 1.3, 46.27], [-1.46, 1.64, 45.07], [-4.89, 4.84, 45.07], [-5.96, 0.25, 45.07], [-2.47, 2.06, 44.47], [-4.75, 3.75, 44.47], [-5.08, 0.92, 44.47], [-6.57, -0.65, 44.46], [-0.36, 1.55, 44.47], [-5.35, 5.84, 44.47], [-7.68, 3.97, 44.31], [-3.79, -1.72, 44.31], [-8.88, -2.47, 44.3], [-3.73, 8.1, 44.17], [-1.29, 6.62, 44.17], [-9.27, 2.51, 44.17], [-2.72, -1.84, 43.65], [-1.24, 5.49, 43.65], [-8.33, 3.12, 43.65], [-1.6, 5.33, 42.46], [-8.01, 2.89, 42.46], [-2.68, -1.42, 42.47], [-6.11, -3.55, 42.04], [-4.9, -3.21, 42.03], [-7.0, -2.67, 42.02], [-6.42, -4.76, 42.07], [-2.08, 8.07, 41.95], [-6.01, 4.61, 42.27], [-5.17, -0.58, 42.27], [-1.1, 2.75, 42.27], [-5.33, 2.12, 41.53], [-3.34, 1.26, 41.52], [-3.59, 3.42, 41.52], [-4.09, 2.26, 41.51], [-0.56, 0.27, 41.77], [-4.13, 6.31, 41.78], [-7.58, 0.2, 41.78], [-7.58, -0.13, 40.56], [-0.24, 0.45, 40.56], [-4.42, 6.48, 40.55], [-8.62, 0.02, 39.9], [-9.9, 2.97, 39.9], [-3.77, 7.3, 39.89], [-5.35, 5.81, 40.06], [-6.53, -0.58, 40.06], [-0.36, 1.59, 40.07]], "relaxed_positions_A": [[-6.03, -3.48, 6.71], [-6.03, -1.16, 7.98], [-6.04, -1.16, 10.77], [-6.04, -3.49, 12.04], [-4.03, -2.32, 15.16], [-6.04, -3.49, 16.43], [-6.04, -3.49, 19.22], [-4.03, -2.32, 20.49], [-6.04, -3.49, 23.61], [-6.04, -1.16, 24.88], [-6.04, -1.16, 27.66], [-6.04, -3.49, 28.93], [-4.03, -2.32, 32.05], [-6.04, -3.49, 33.32], [-6.04, -3.49, 36.11], [-4.05, -2.31, 37.39], [-8.05, 0.01, 6.71], [-8.05, 2.33, 7.98], [-8.05, 2.32, 10.77], [-8.05, 0.0, 12.04], [-6.04, 1.16, 15.16], [-8.05, 0.0, 16.43], [-8.05, 0.0, 19.22], [-6.04, 1.16, 20.49], [-8.05, 0.0, 23.61], [-8.05, 2.32, 24.88], [-8.05, 2.32, 27.66], [-8.05, 0.0, 28.93], [-6.04, 1.16, 32.05], [-8.05, -0.0, 33.33], [-8.04, -0.02, 36.12], [-6.04, 1.19, 37.37], [-4.02, 0.01, 6.71], [-4.02, 2.33, 7.98], [-4.03, 2.32, 10.77], [-4.03, 0.0, 12.04], [-2.01, 1.16, 15.16], [-4.03, 0.0, 16.43], [-4.03, 0.0, 19.22], [-2.01, 1.16, 20.49], [-4.03, 0.0, 23.61], [-4.03, 2.32, 24.88], [-4.03, 2.32, 27.66], [-4.03, 0.0, 28.93], [-2.01, 1.16, 32.05], [-4.03, 0.0, 33.31], [-4.04, -0.0, 36.09], [-2.04, 1.15, 37.37], [-6.03, 3.49, 6.71], [-6.03, 5.82, 7.98], [-6.04, 5.81, 10.77], [-6.04, 3.49, 12.04], [-4.03, 4.65, 15.16], [-6.04, 3.49, 16.43], [-6.04, 3.49, 19.22], [-4.03, 4.65, 20.49], [-6.04, 3.49, 23.61], [-6.04, 5.81, 24.88], [-6.04, 5.81, 27.66], [-6.04, 3.49, 28.93], [-4.03, 4.65, 32.05], [-6.04, 3.49, 33.31], [-6.03, 3.5, 36.09], [-4.0, 4.63, 37.37], [-8.05, -6.97, 6.71], [-8.05, -4.64, 7.98], [-8.05, -4.65, 10.77], [0.0, 0.0, 12.04], [-8.05, 4.65, 15.16], [0.0, 0.0, 16.43], [0.0, 0.0, 19.22], [-8.05, 4.65, 20.49], [0.0, 0.0, 23.61], [-8.05, -4.65, 24.88], [-8.05, -4.65, 27.66], [0.0, 0.0, 28.93], [-8.05, 4.65, 32.05], [-8.05, -6.97, 33.33], [0.01, 0.01, 36.12], [-8.03, 4.65, 37.39], [-2.01, 3.49, 6.71], [-2.01, 5.82, 7.98], [-2.01, 5.81, 10.77], [-2.01, 3.49, 12.04], [-8.05, -2.32, 15.16], [-2.01, 3.49, 16.43], [-2.01, 3.49, 19.22], [-8.05, -2.32, 20.49], [-2.01, 3.49, 23.61], [-2.01, 5.81, 24.88], [-2.01, 5.81, 27.66], [-2.01, 3.49, 28.93], [-8.05, -2.32, 32.05], [-2.01, 3.49, 33.31], [-2.01, 3.47, 36.09], [-8.06, -2.36, 37.39], [-4.02, 6.98, 6.71], [-2.01, -1.16, 7.98], [-2.01, -1.16, 10.77], [-4.03, 6.97, 12.04], [-2.01, 8.14, 15.16], [-4.03, 6.97, 16.43], [-4.03, 6.97, 19.22], [-2.01, 8.14, 20.49], [-4.03, 6.97, 23.61], [-2.01, -1.16, 24.88], [-2.01, -1.16, 27.66], [-4.03, 6.97, 28.93], [-2.01, 8.14, 32.05], [-4.03, 6.97, 33.33], [-4.05, 6.98, 36.12], [-2.01, 8.13, 37.32], [-1.3, 5.0, 62.23], [-7.87, 3.31, 62.24], [-3.15, -1.55, 62.24], [-5.94, 2.3, 62.31], [-3.24, 0.62, 62.31], [-3.13, 3.83, 62.31], [-6.81, 2.91, 61.7], [-3.33, -0.44, 61.7], [-2.17, 4.29, 61.7], [-3.6, -0.41, 60.45], [-2.06, 4.03, 60.45], [-6.65, 3.14, 60.45], [-2.08, 8.07, 60.41], [-8.89, 1.22, 60.39], [-2.81, 9.07, 60.4], [-2.59, 6.93, 60.4], [-4.09, 2.25, 60.32], [-8.19, -1.29, 60.05], [-9.05, 3.96, 60.05], [-5.11, 7.57, 60.04], [-7.32, -3.86, 60.45], [-5.24, -4.46, 60.42], [-5.76, -2.36, 60.43], [-6.11, -3.56, 60.44], [-4.61, 4.97, 59.8], [-6.19, 0.43, 59.79], [-1.47, 1.35, 59.8], [-1.41, 1.75, 58.62], [-4.99, 4.82, 58.61], [-5.87, 0.18, 58.61], [-2.42, 2.23, 58.06], [-4.9, 3.72, 58.05], [-4.95, 0.82, 58.06], [-6.48, -0.72, 57.98], [-0.32, 1.67, 57.99], [-5.45, 5.81, 57.98], [-7.69, 4.0, 57.8], [-3.79, -1.71, 57.8], [-8.85, -2.47, 57.8], [-3.74, 8.11, 57.75], [-1.29, 6.61, 57.74], [-9.27, 2.52, 57.74], [-2.72, -1.85, 57.18], [-1.23, 5.5, 57.18], [-8.33, 3.13, 57.18], [-1.6, 5.38, 56.0], [-8.04, 2.86, 55.99], [-2.64, -1.46, 55.99], [-6.1, -3.55, 55.76], [-4.87, -3.3, 55.77], [-6.93, -2.62, 55.76], [-6.5, -4.75, 55.76], [-2.08, 8.07, 55.61], [-6.1, 4.58, 55.61], [-5.1, -0.65, 55.61], [-1.07, 2.84, 55.61], [-5.31, 2.0, 55.45], [-3.25, 1.32, 55.45], [-3.69, 3.46, 55.46], [-4.08, 2.26, 55.46], [-0.53, 0.3, 55.22], [-4.17, 6.32, 55.22], [-7.56, 0.16, 55.22], [-7.49, 0.57, 54.03], [-0.92, 0.17, 54.03], [-3.86, 6.05, 54.03], [-8.51, 1.06, 53.47], [-2.85, 9.5, 53.48], [-2.92, 6.68, 53.47], [-4.48, 5.16, 53.39], [-6.41, 0.47, 53.4], [-1.39, 1.14, 53.39], [-3.71, -0.63, 53.3], [-1.77, 4.04, 53.3], [-6.8, 3.37, 53.3], [-7.73, -3.52, 53.22], [-7.34, 5.48, 53.22], [-5.26, -2.16, 53.22], [-8.74, -3.03, 52.66], [-7.26, 4.36, 52.67], [-4.32, -1.53, 52.66], [-7.64, 4.21, 51.48], [-4.02, -1.79, 51.47], [-8.67, -2.63, 51.47], [-4.09, 2.26, 51.24], [-2.85, 2.51, 51.24], [-4.92, 3.2, 51.24], [-4.49, 1.06, 51.24], [-6.1, -3.55, 51.09], [-2.08, -0.07, 51.08], [-3.08, 5.16, 51.09], [-7.11, 1.68, 51.09], [-3.3, 7.81, 50.93], [-9.29, 0.16, 50.93], [-9.73, 2.3, 50.93], [-2.07, 8.07, 50.94], [-6.57, -0.86, 50.7], [-8.2, -5.31, 50.7], [-5.55, 5.97, 50.7], [-5.48, 6.38, 49.51], [-6.96, -1.0, 49.51], [-7.89, -5.58, 49.5], [-4.48, -3.59, 48.95], [-6.88, -2.12, 48.95], [-6.95, -4.94, 48.95], [-0.45, 0.51, 48.87], [-4.4, 6.28, 48.87], [-7.43, -0.02, 48.87], [-1.7, 5.18, 48.78], [-7.81, 2.87, 48.77], [-2.77, -1.28, 48.78], [-5.71, 2.29, 48.7], [-3.31, 0.84, 48.7], [-3.25, 3.65, 48.69], [-6.73, 2.78, 48.14], [-3.23, -0.29, 48.15], [-2.31, 4.28, 48.14], [-3.61, -0.43, 46.95], [-2.0, 4.02, 46.95], [-6.66, 3.19, 46.95], [-2.07, 8.07, 46.72], [-8.89, 1.35, 46.72], [-2.91, 9.01, 46.72], [-2.47, 6.88, 46.72], [-4.09, 2.26, 46.56], [-8.12, -1.23, 46.56], [-9.12, 4.0, 46.56], [-5.09, 7.49, 46.56], [-7.33, -3.81, 46.41], [-5.27, -4.49, 46.41], [-5.71, -2.35, 46.41], [-6.1, -3.55, 46.42], [-4.56, 4.95, 46.18], [-6.19, 0.5, 46.18], [-1.52, 1.32, 46.18], [-1.44, 1.69, 44.98], [-4.91, 4.84, 44.98], [-5.91, 0.25, 44.98], [-2.45, 2.15, 44.4], [-4.8, 3.73, 44.4], [-5.0, 0.9, 44.4], [-6.52, -0.65, 44.38], [-0.35, 1.6, 44.37], [-5.37, 5.83, 44.38], [-7.68, 4.0, 44.29], [-3.79, -1.72, 44.28], [-8.84, -2.47, 44.27], [-3.74, 8.08, 44.16], [-1.24, 6.62, 44.16], [-9.28, 2.54, 44.16], [-2.72, -1.85, 43.63], [-1.21, 5.5, 43.63], [-8.33, 3.14, 43.63], [-1.59, 5.36, 42.44], [-8.0, 2.88, 42.45], [-2.65, -1.43, 42.46], [-6.1, -3.54, 42.06], [-4.88, -3.24, 42.05], [-6.96, -2.64, 42.04], [-6.44, -4.74, 42.09], [-2.07, 8.08, 41.91], [-6.02, 4.61, 42.14], [-5.14, -0.58, 42.14], [-1.09, 2.77, 42.14], [-5.32, 2.09, 41.53], [-3.31, 1.29, 41.53], [-3.62, 3.44, 41.53], [-4.08, 2.27, 41.52], [-0.56, 0.27, 41.76], [-4.12, 6.32, 41.77], [-7.57, 0.21, 41.78], [-7.64, -0.18, 40.56], [-0.14, 0.43, 40.56], [-4.43, 6.58, 40.56], [-8.72, -0.1, 39.96], [-9.72, 2.94, 39.97], [-3.81, 7.47, 39.95], [-5.35, 5.92, 40.03], [-6.61, -0.63, 40.03], [-0.25, 1.55, 40.04]], "largest_force_eV_per_A": 0.233}, "notes_on_the_results": {"warnings": ["The joined cell has rearranged, moving an atom of O in SrN₂O₆ by 1.3 Å, and another search could end elsewhere."]}, "run_times": ["structure search with the learned potential PET-MAD and D3 (292 atoms): 883 s on 16 vCPUs (Intel Xeon).", "r²SCAN+rVV10 potentials and edges of a bulk crystal in our DFT code, 2 runs (8 to 36 atoms): 6 to 7 s each on 16 vCPUs (AMD EPYC).", "HSE06 band edges of a bulk crystal in our DFT code (8 atoms): 10 s on 16 vCPUs (AMD EPYC).", "HSE06 band edges of a bulk crystal in our DFT code (36 atoms): 16 s on 60 vCPUs (AMD EPYC).", "r²SCAN+rVV10 relaxation of a slab in our DFT code, 3 runs (112 to 292 atoms): 117 to 3,066 s each on 16 vCPUs (AMD EPYC, Intel Xeon).", "r²SCAN+rVV10 single point of a slab in our DFT code, 3 runs (112 to 292 atoms): 67 to 399 s each on 16 vCPUs (AMD EPYC)."]}